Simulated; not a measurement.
{"property": "local vibrational modes of a defect", "host": "zinc-blende ZnS", "formula": "ZnS", "defect": "Al on a site of Zn paired with a vacancy of Zn", "symbol": "Al_Zn–v_Zn", "charge": "-1", "space_group_of_the_host": "F-43m", "series": ["Local modes of Al on a site of Zn paired with another defect, in zinc-blende ZnS", "Local modes of Al_Zn–v_Zn in zinc-blende ZnS, by charge", "Local modes of Al_Zn–v_Zn(-1) across hosts"], "method": "Every value is calculated by DFT, and not measured, in the plane-wave PAW program VASP 6.6.1, and is in the meta-GGA r²SCAN unless it's under another method's name. The cell has 64 sites, on the lattice of r²SCAN in our DFT code, with a shifted 2×2×2 k-mesh, a cutoff of 500 eV and the PAW files Al, S_GW and Zn_GW. Its charge has a uniform background, and its forces no correction for that. Each run began with a rough one in PBEsol, from neutral atoms, whose mismatch in charge can set off a BRMIX warning there. The form and spin that it starts from were the lowest at this charge in HSE06, in a search of many sites, shapes and spins in our DFT code, on an earlier build, in which this charge is stable for some Fermi levels. That leaves out states whose carrier spreads into the host's bands. Such a search misses a lower form in about 4% of cases. r²SCAN relaxed that start, and moved the light atom (Al#1) by ±0.02 Å along three axes. The other force constants began as the perfect supercell's in r²SCAN, with guessed springs for new bonds. Those that a local mode needs were then calculated, by further moves along it, until at least 95% of it lay along calculated moves. That analysis is by our own code. To compare methods, r²SCAN, the screened hybrid HSE06 and the GGAs PBEsol and RPBE were each set to relax the defect in a cell of 64 sites with one k-point, and to move it there along the highest of those modes, up to three (only the highest of a degenerate set), allowing for a small change in their shape. All keep that one lattice. Each method's own would change its values. There is no dispersion term, spin–orbit coupling, temperature or zero-point expansion of the lattice.", "lab_check": "For modes of heavier atoms, r²SCAN passed a check against 45 measured lines in semiconductors, with none in an oxide. It found no mode for one. Its harmonic values of the rest were 2.0% off on average and 9% at worst, and its changes between defects in one host were 8% off, with the right sign in 269 of the 270 that were over 3%. HSE06 was about 2% off, and PBEsol and RPBE 3 to 4% too low. Over both H and heavier atoms, 45 isotope shifts were 4.6% off. Most of the measured lines were read in abstracts, reviews and tables, and no mode in a gap of the host's bands was among them.", "known_error": "No larger cell was tried in this host. In silicon, a cell of this size with this k-mesh mostly gave wavenumbers up to 3% lower than one of 216 sites, and another structure for H beside Pt or Ag. Harder PAW files at 950 eV changed 115 defects' modes by 0.5% on average and 7% at most. Moving every atom changed three defects' by at most 0.2%. A mode near a band's edge can count as local in one cell and not in another, and one can be missed if it's weakly localised, above all in a gap, or if it lies mostly on a displaced neighbour. Under 1,000 cm⁻¹ HSE06's values, which come from its forces, are now and then rough. ", "definitions": "A local mode here lies outside the perfect crystal's phonon bands (over 1% above their top, or in a gap and 2.5% clear of them), and has at least 30% of its kinetic energy on the light atoms and their neighbours. The defect's other atoms may have modes of their own, which are given apart, and only where they were calculated and lie over 2% above the bands. The point group is that of the atoms within about 3 Å of the defect, to 0.05 Å. Modes that it makes degenerate are given as one, at their mean, since the cell's shape and its k-points can split them, and can lower the point group too. Wavenumbers are harmonic unless they're called anharmonic, and are for each element's commonest isotope. Whether a mode shows in infrared absorption or Raman scattering isn't calculated. A light atom's force constants and own wavenumbers are with every other atom held, along its three principal axes, and aren't lines of a spectrum. Its quartiles are those of the wavenumbers among which its kinetic energy along that axis is shared once all atoms move. Inside the host's bands these are rough, since they rest mostly on the perfect crystal's force constants, and are no sharp lines. A small v is a vacancy.", "notes": ["The calculated moves show that the defect has a further mode above the host's bands. It has no value here, as it lies mostly on other atoms, or wasn't calculated in full."], "structure_in_r²SCAN": {"shape": "One Al lies on a 4-fold site of Zn, with 4 S at 2.21 to 2.30 Å. A 4-fold site of Zn is empty, 3.77 Å from the Al.", "point_group": "Cs", "atoms_Å": {"Al#1": "0.000 0.000 0.000", "S#2": "-1.296 1.295 -1.242", "S#3": "-1.285 -1.335 1.352", "S#4": "1.335 1.284 1.352", "S#5": "1.353 -1.354 -1.268", "Zn#6": "0.007 2.634 -2.610", "Zn#7": "-2.634 -0.007 -2.610"}, "largest_force_left_eV/Å": 0.009}, "electrons_in_r²SCAN": {"net_spin_μB": 0, "least_gap_within_one_spin_at_the_k_point_eV": 3.35, "energies_of_other_net_spins_above_it_unrelaxed_with_64_sites_and_one_k_point_eV": {"2 μB": 3.39}}, "top_of_the_host's_phonon_bands_in_r²SCAN": "352 cm⁻¹, from the force constants of a perfect cell of 216 sites. Those lack the long-range field of the longest longitudinal optical waves, which may lie higher, or in a gap. Without that field a gap among the optical bands can also close, and a mode in it then isn't listed.", "local_modes": [{"r²SCAN_wavenumber_cm⁻¹": 476, "degeneracy": 1, "lies": "36% above the host's phonon bands", "motion": "It mainly stretches S#2–Al#1.", "shares_of_its_kinetic_energy": {"Al#1": 0.6, "S#2": 0.35}, "moves_for_a_longest_of_1": {"Al#1": "0.60 -0.59 0.54", "S#2": "-0.40 0.40 -0.42", "S#3": "0.03 0.09 -0.08", "S#4": "-0.09 -0.03 -0.08", "S#5": "-0.10 0.10 0.04"}, "changes_of_bonds_with_those_moves": {"Al#1–S#2": 1.7, "Al#1–S#4": -0.45, "Al#1–S#3": -0.45, "Al#1–S#5": -0.54}, "direction_of_Al#1's_move": "2° from a ⟨111⟩ direction", "isotopes_in_r²SCAN": [{"change": "³⁴S in place of ³²S at S#2", "wavenumber_cm⁻¹": 472, "shift_cm⁻¹": -4.8}], "by_method_with_64_sites_and_one_k_point_cm⁻¹": {"r²SCAN": 478, "HSE06": 485, "PBEsol": 460, "RPBE": 475, "r²SCAN with harder PAW files at 950 eV": 477}, "methods'_range_as_%_of_their_mean": 5.1}, {"r²SCAN_wavenumber_cm⁻¹": 416, "degeneracy": 1, "lies": "18% above the host's phonon bands", "shares_of_its_kinetic_energy": {"Al#1": 0.57, "S#4": 0.2, "S#3": 0.16}, "moves_for_a_longest_of_1": {"Al#1": "-0.68 -0.73 -0.06", "S#2": "0.07 0.07 0.00", "S#3": "0.28 0.31 -0.26", "S#4": "0.34 0.31 0.29", "S#5": "0.02 0.07 0.02"}, "changes_of_bonds_with_those_moves": {"Al#1–S#4": 1.38, "Al#1–S#3": -1.26, "Al#1–S#5": -0.11}, "direction_of_Al#1's_move": "4° from a ⟨110⟩ direction", "by_method_with_64_sites_and_one_k_point_cm⁻¹": {"r²SCAN": 416, "HSE06": 421, "PBEsol": 399, "RPBE": 416, "r²SCAN with harder PAW files at 950 eV": 416}, "methods'_range_as_%_of_their_mean": 5.2}, {"r²SCAN_wavenumber_cm⁻¹": 413, "degeneracy": 1, "lies": "18% above the host's phonon bands", "shares_of_its_kinetic_energy": {"Al#1": 0.56, "S#5": 0.24, "S#3": 0.09, "S#4": 0.06}, "moves_for_a_longest_of_1": {"Al#1": "-0.43 0.33 0.84", "S#3": "0.20 0.19 -0.25", "S#4": "-0.14 -0.16 -0.21", "S#5": "0.36 -0.35 -0.34"}, "changes_of_bonds_with_those_moves": {"Al#1–S#4": -0.72, "Al#1–S#3": -0.91, "Al#1–S#5": 1.52}, "direction_of_Al#1's_move": "22° from a ⟨111⟩ direction", "isotopes_in_r²SCAN": [{"change": "³⁴S in place of ³²S at S#5", "wavenumber_cm⁻¹": 410, "shift_cm⁻¹": -2.8}], "by_method_with_64_sites_and_one_k_point_cm⁻¹": {"r²SCAN": 415, "HSE06": 419, "PBEsol": 399, "RPBE": 414, "r²SCAN with harder PAW files at 950 eV": 414}, "methods'_range_as_%_of_their_mean": 4.8}, {"r²SCAN_wavenumber_cm⁻¹": 254, "degeneracy": 1, "lies": "in the gap between the host's phonon bands, from 219 to 274 cm⁻¹", "motion": "It's mostly a motion of other atoms, with under a tenth of its kinetic energy on Al#1.", "shares_of_its_kinetic_energy": {"S#2": 0.35, "Zn#6": 0.12, "Zn#7": 0.12, "S#4": 0.1, "S#3": 0.1, "Al#1": 0.04}, "moves_for_a_longest_of_1": {"Al#1": "0.21 -0.21 0.23", "S#2": "-0.23 0.23 0.95", "S#3": "0.22 -0.44 0.20", "S#4": "0.45 -0.22 0.17", "S#5": "0.13 -0.13 -0.10", "Zn#6": "0.21 0.18 -0.30", "Zn#7": "-0.18 -0.21 -0.30"}, "changes_of_bonds_with_those_moves": {"Al#1–S#2": 0.11, "Al#1–S#4": 0.1, "Al#1–S#3": 0.1}, "isotopes_in_r²SCAN": [{"change": "³⁴S in place of ³²S at S#2", "wavenumber_cm⁻¹": 252, "shift_cm⁻¹": -2.8}]}, {"r²SCAN_wavenumber_cm⁻¹": 252, "degeneracy": 1, "lies": "in the gap between the host's phonon bands, from 219 to 274 cm⁻¹", "motion": "It's mostly a motion of other atoms, with under a tenth of its kinetic energy on Al#1.", "shares_of_its_kinetic_energy": {"S#3": 0.37, "S#4": 0.34, "S#5": 0.06}, "moves_for_a_longest_of_1": {"S#3": "0.07 -0.72 -0.69", "S#4": "-0.68 0.08 0.66", "S#5": "0.27 0.27 0.01"}}], "light_atoms_in_r²SCAN": [{"atom": "Al#1", "neighbours_Å": {"S#2": 2.213, "S#4": 2.293, "S#3": 2.294, "S#5": 2.296}, "principal_axes": [{"axis": "-0.58 0.58 -0.57", "force_constant_eV/Å²": 14.9, "own_wavenumber_cm⁻¹": 387, "quartiles_cm⁻¹": [180, 480, 480]}, {"axis": "0.70 0.72 0.02", "force_constant_eV/Å²": 11.4, "own_wavenumber_cm⁻¹": 339, "quartiles_cm⁻¹": [210, 420, 420]}, {"axis": "-0.42 0.38 0.82", "force_constant_eV/Å²": 11.1, "own_wavenumber_cm⁻¹": 334, "quartiles_cm⁻¹": [200, 410, 410]}]}], "bonds_by_method_with_64_sites_and_one_k_point_Å": {"mean from Al#1 to S#2, S#4, S#3 and S#5": {"r²SCAN": 2.274, "HSE06": 2.267, "PBEsol": 2.287, "RPBE": 2.274, "r²SCAN with harder PAW files at 950 eV": 2.274}}, "host_crystal": {"primitive_cell_Å": ["2.6951 -2.6951 0.0000", "-2.6951 0.0000 -2.6951", "2.6951 2.6951 0.0000"], "supercell_matrices": {"64 sites": [[-2, 0, 2], [-2, 0, -2], [-2, -4, -2]]}}, "run_times": ["r²SCAN relaxation, force constants and local modes, in VASP, in the small cell, on a 2×2×2 k-mesh (63 atoms): 14,655 s on 32 vCPUs (Intel Xeon).", "r²SCAN relaxation and displacements, in VASP, in the small cell (63 atoms): 785 s on 16 vCPUs (AMD EPYC).", "HSE06 relaxation and displacements, in VASP, in the small cell (63 atoms): 1,773 s on 32 vCPUs (AMD EPYC).", "PBEsol relaxation and displacements, in VASP, in the small cell (63 atoms): 503 s on 16 vCPUs (AMD EPYC).", "RPBE relaxation and displacements, in VASP, in the small cell (63 atoms): 403 s on 16 vCPUs (AMD EPYC).", "r²SCAN relaxation and displacements, in VASP, in the small cell, with harder PAW files at 950 eV (63 atoms): 3,758 s on 16 vCPUs (AMD EPYC).", "r²SCAN single point at another spin, in VASP, in the small cell (63 atoms): 142 s on 16 vCPUs (AMD EPYC)."]}